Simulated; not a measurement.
{"formula": "LaYCo4P4", "space_group": "P4/mmm", "property": "Bader charges", "method": {"name": "r²SCAN, with Bader's analysis of the density", "program": "our DFT code", "known_error": "In our tests on over 100 crystals, our DFT code's and VASP's mean charges of an element differed by 0.01 e in the median, and by about 0.3 e at most, in perchlorates, where our DFT code's match a calculation with all the electrons."}, "notes": ["Sites are numbered by element in the order of the structure's list, and are given only where an element's atoms differ by 0.05 e or more.", "A Bader charge is not an oxidation state: in a salt it's usually smaller, and in an alloy it also counts how the atoms share the space.", "Our own script averages the atoms' charges, and gives any maximum of the density on a bond between two like atoms of a non-metal or metalloid to those atoms.", "Electrons between the atoms, as in an electride, count as an atom's unless the density has a maximum there.", "The remaining notes are on the crystal's structure and ground state.", "r²SCAN can give a metal moments that are too large, or that the real one lacks, and can choose the wrong order."], "caution": "The crystal's structure or ground state is in some doubt; see the notes after the results.", "structure": {"cell": {"a": 3.838, "c": 10.072}, "sites": [["La", "1a", 0, 0, 0], ["Y", "1d", 0.5, 0.5, 0.5], ["Co", "4i", 0, 0.5, 0.2694], ["P", "2g", 0, 0, 0.3788], ["P", "2h", 0.5, 0.5, 0.159]], "relaxed_in": "r²SCAN", "starting_structure": "a guess, made by putting other elements into another crystal's structure, and relaxing or resizing it with learned potentials"}, "values": {"mean_charges_e": {"La": 1.56, "Y": 1.73, "Co": 0.04, "P": -0.86}, "charges_of_unlike_sites_e": {"P1": -0.81, "P2": -0.9}, "mean_basin_volumes_Å3": {"La": 20.7, "Y": 13.7, "Co": 11.4, "P": 17.1}}, "ground_state": {"method": "r²SCAN", "program": "our DFT code", "energy_above_hull_meV_per_atom": 0, "magnetic_order": "ferromagnetic", "kind_of_order_is_decided_in_this_method": false}, "notes_on_the_results": {"notes": ["The remaining notes are on the crystal's structure and ground state.", "The magnetic order is undecided, since the lowest states are too close to rank with confidence."]}, "run_times": {"this_property": ["Our DFT code, r²SCAN single point with Bader charges (10 atoms, 648 k-points, spin-polarised): 29 s on 16 vCPUs (AMD EPYC)."]}}